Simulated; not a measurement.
{"series": "Adsorption of compounds of Al on fluorinated monoclinic HfO₂(-111), with 18.3 F per nm², beyond DFT", "what_changes": "the ligands", "about": "These values are gathered from the members' own records, and the series may have further members that aren't given here. A pair of members is compared in the methods that have both. The methods disagree on it if two put it in opposite orders, each by more than any stated margin, and it's otherwise too close to tell if one is within that margin. Signs are counted likewise. A percentage is null where the mean size is within the margin. Agreement between methods doesn't show that they're right.", "quantities": [{"quantity": "adsorption energy, in eV", "methods_and_checks": ["Plane-wave PAW DFT, with one adsorbate in a periodic slab's cell. A learned potential proposed the poses, r²SCAN+rVV10 relaxed the best, and the other functionals took its lowest structure, which they relaxed again on metals and left as it was elsewhere, so another form may be lower in them. Each value is for the lowest structure found in which the adsorbate stays whole, counted from the clean slab and the free adsorbate, and is negative for binding. A member that reacted in every start, or in effect in its lowest structure, is missing. Reactions weren't searched for and no barrier was calculated, so a member with no remark on a lower product may be only metastable too. Members can also differ in their cell, as each one's coverage shows, and unlike surfaces in their slab's thickness and in how fully they're ended. The methods beyond DFT are single points on r²SCAN+rVV10's structures. The RPA takes the whole slab and PBEsol's orbitals, and rSE adds renormalised single excitations. A CCSD(T)-corrected value is RPA+rSE's on the slab, or failing that r²SCAN+rVV10's, plus CCSD(T)'s difference from it on a capped cluster."], "members": [{"member": "AlCl3", "note": "0.8 per nm²; Cl bonded to the surface's Hf at 2.58 Å, with 2 Hf–O and 2 Hf–F bonds of the slab opened; counted from a metastable form of the clean slab; counted from the monomer, though its vapour can be largely dimers; in r²SCAN+rVV10 its class is unchecked against measurements; in RPA+rSE its class is unchecked against measurements", "RPA+rSE": -1.44, "RPA": -1.43, "r²SCAN+rVV10": -1.54, "rev-vdW-DF2": -1.32, "RPBE-D3": -1.22, "HSE06-D3": -1.62, "ωB97M-V": -1.67}, {"member": "AlMe2Cl", "note": "0.8 per nm²; Cl bonded to the surface's Hf at 2.66 Å, with 1 Hf–F bond of the slab opened; counted from a metastable form of the clean slab; counted from the monomer, though its vapour can be largely dimers; in r²SCAN+rVV10 its class is unchecked against measurements; in RPA+rSE its class is unchecked against measurements", "RPA+rSE": -1.4, "RPA": -1.32, "r²SCAN+rVV10": -1.47, "rev-vdW-DF2": -1.16, "RPBE-D3": -0.92, "HSE06-D3": -1.58, "ωB97M-V": -1.49}, {"member": "AlMe3", "note": "0.8 per nm²; C bonded to the surface's Hf at 2.31 Å, with 1 Al–C bond much stretched, with 3 Hf–F bonds of the slab opened; counted from a metastable form of the clean slab; counted from the monomer, though its vapour can be largely dimers; the search also met a lower product of a reaction, at -1.73 eV in r²SCAN+rVV10; in r²SCAN+rVV10 its class is unchecked against measurements; its own record has a doubt; in RPA+rSE its class is unchecked against measurements", "RPA+rSE": -0.85, "RPA": -0.84, "r²SCAN+rVV10": -0.94, "rev-vdW-DF2": -0.63, "RPBE-D3": -0.4, "HSE06-D3": -1.03, "ωB97M-V": -0.98}], "agreement": {"margin": 0.05, "all methods": {"on_each_member's_sign": {"agree": 3, "disagree": 0}, "on_each_pair's_order": {"agree": 2, "disagree": 0, "too_close_to_tell": 1}}, "RPA against RPA+rSE": {"on_each_member's_sign": {"agree": 3, "disagree": 0}, "on_each_pair's_order": {"agree": 2, "disagree": 0, "too_close_to_tell": 1}, "mean_difference": 0.0333, "mean_absolute_difference_as_percent_of_the_mean_size": 2.7, "mean_absolute_difference_in_changes_between_members_as_percent_of_their_mean_size": 11.9}, "r²SCAN+rVV10 against RPA+rSE": {"on_each_member's_sign": {"agree": 3, "disagree": 0}, "on_each_pair's_order": {"agree": 2, "disagree": 0, "too_close_to_tell": 1}, "mean_difference": -0.0867, "mean_absolute_difference_as_percent_of_the_mean_size": 7.0, "mean_absolute_difference_in_changes_between_members_as_percent_of_their_mean_size": 5.1}, "rev-vdW-DF2 against RPA+rSE": {"on_each_member's_sign": {"agree": 3, "disagree": 0}, "on_each_pair's_order": {"agree": 2, "disagree": 0, "too_close_to_tell": 1}, "mean_difference": 0.193, "mean_absolute_difference_as_percent_of_the_mean_size": 15.7, "mean_absolute_difference_in_changes_between_members_as_percent_of_their_mean_size": 20.3}, "RPBE-D3 against RPA+rSE": {"on_each_member's_sign": {"agree": 3, "disagree": 0}, "on_each_pair's_order": {"agree": 2, "disagree": 0, "too_close_to_tell": 1}, "mean_difference": 0.383, "mean_absolute_difference_as_percent_of_the_mean_size": 31.2, "mean_absolute_difference_in_changes_between_members_as_percent_of_their_mean_size": 44.1}, "HSE06-D3 against RPA+rSE": {"on_each_member's_sign": {"agree": 3, "disagree": 0}, "on_each_pair's_order": {"agree": 2, "disagree": 0, "too_close_to_tell": 1}, "mean_difference": -0.18, "mean_absolute_difference_as_percent_of_the_mean_size": 14.6, "mean_absolute_difference_in_changes_between_members_as_percent_of_their_mean_size": 0.0}, "ωB97M-V against RPA+rSE": {"on_each_member's_sign": {"agree": 3, "disagree": 0}, "on_each_pair's_order": {"agree": 2, "disagree": 0, "too_close_to_tell": 1}, "mean_difference": -0.15, "mean_absolute_difference_as_percent_of_the_mean_size": 12.2, "mean_absolute_difference_in_changes_between_members_as_percent_of_their_mean_size": 23.7}}}]}